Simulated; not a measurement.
{"formula": "Pu2(CN2)N2", "space_group": "P-3m1", "property": "Bader charges", "method": {"name": "r²SCAN, with Bader's analysis of the density", "program": "our DFT code", "known_error": "In our tests on over 100 crystals, our DFT code's and VASP's mean charges of an element differed by 0.01 e in the median, and by about 0.3 e at most, in perchlorates, where our DFT code's match a calculation with all the electrons."}, "notes": ["Sites are numbered by element in the order of the structure's list, and are given only where an element's atoms differ by 0.05 e or more.", "A Bader charge is not an oxidation state: in a salt it's usually smaller, and in an alloy it also counts how the atoms share the space.", "Our own script averages the atoms' charges, and gives any maximum of the density on a bond between two like atoms of a non-metal or metalloid to those atoms.", "The remaining notes are on the crystal's structure and ground state.", "A partly filled 5f shell has several states in r²SCAN, and a calculation can end in one that is up to 0.1 eV per atom above the lowest, with another gap and another ranking of the magnetic orders.", "r²SCAN puts the filled 5f levels of plutonium too high and the empty ones too low, so the real gap may be much wider than r²SCAN's. Spin–orbit coupling, which is left out, splits the 5f bands of plutonium, and may change the band gap markedly.", "r²SCAN can choose the wrong magnetic order, or give one to a crystal that really has none."], "caution": "The crystal's structure or ground state is in some doubt; see the notes after the results.", "values": {"mean_charges_e": {"Pu": 2.17, "C": 1.73, "N": -1.52}, "charges_of_unlike_sites_e": {"N1": -1.59, "N2": -1.45}, "mean_basin_volumes_Å3": {"Pu": 17.4, "C": 7.9, "N": 14.9}}, "structure": {"cell": {"a": 3.809, "c": 8.139}, "sites": [["Pu", "2d", "1/3", "2/3", 0.3264], ["C", "1a", 0, 0, 0], ["N", "2c", 0, 0, 0.1509], ["N", "2d", "1/3", "2/3", 0.6014]], "relaxed_in": "r²SCAN", "starting_structure": "a guess, made by putting other elements into another crystal's structure, and relaxing or resizing it with learned potentials"}, "ground_state": {"method": "r²SCAN", "program": "our DFT code", "energy_above_hull_meV_per_atom": null, "magnetic_order": "ferromagnetic"}, "notes_on_the_results": {"notes": ["The remaining notes are on the crystal's structure and ground state.", "The ground state's moments on plutonium are the spins alone, without the orbital moments that spin–orbit coupling brings. The real moments on plutonium, and their order, may be quite different, or they may vanish.", "An order of the f orbitals strains the crystal by up to 0.8% and shifts atoms by up to 0.06 Å, which is averaged out in the structure that is given.", "The f electrons can settle in several states here, and a plain start needn't reach the lowest. So after a first relaxation and search of the magnetic orders, our DFT code searched for it, on coarse settings and with no symmetry imposed. The r²SCAN structure and order were then found again, starting from that search's orbitals, which may have less symmetry than the structure that is given. A lower state may still exist, as in a larger cell. The crystal isn't compared with competing phases, since their orbitals weren't searched in that way. The ground state wasn't run with spin–orbit coupling, since such a run can't be started from chosen orbitals here."]}, "run_times": {"this_property": ["Our DFT code, r²SCAN single point with Bader charges (7 atoms, 400 k-points, spin-polarised): 18 min on 4 vCPUs (Intel Xeon)."]}}